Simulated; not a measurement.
{"property": "local vibrational modes of a defect", "host": "wurtzite AlN", "formula": "AlN", "defect": "Ca on a site of Al paired with Si on a site of Al", "symbol": "Ca_Al–Si_Al", "charge": "0", "space_group_of_the_host": "P6_3mc", "series": ["Local modes of Si on a site of Al paired with another defect, in wurtzite AlN", "Local modes of Ca_Al–Si_Al in wurtzite AlN, by charge", "Local modes of Ca_Al–Si_Al(0) across hosts"], "method": "Every value is calculated by DFT, and not measured, in the plane-wave PAW program VASP 6.6.1, and is in the meta-GGA r²SCAN unless it's under another method's name. The cell has 72 sites, on the lattice of r²SCAN in our DFT code, with one mean-value k-point, a cutoff of 500 eV and the PAW files Al, Ca_sv_GW, N_GW_new and Si. Each run began with a rough one in PBEsol. The form and spin that it starts from were the lowest at this charge in HSE06, in a search of many sites, shapes and spins in our DFT code, on an earlier build, in which this charge is stable for some Fermi levels. That leaves out states whose carrier spreads into the host's bands. Such a search misses a lower form in about 4% of cases. r²SCAN relaxed that start, and moved the light atom (Si#1) by ±0.02 Å along three axes. The other force constants began as the perfect supercell's in r²SCAN, with guessed springs for new bonds. Those that a local mode needs were then calculated, by further moves along it, until at least 95% of it lay along calculated moves. That analysis is by our own code. To compare methods, the screened hybrid HSE06 and the GGAs PBEsol and RPBE were each set to relax the defect in that cell, and to move it there along the highest of those modes, up to three (only the highest of a degenerate set), allowing for a small change in their shape. All keep that one lattice. Each method's own would change its values. There is no dispersion term, spin–orbit coupling, temperature or zero-point expansion of the lattice.", "lab_check": "For modes of heavier atoms, r²SCAN passed a check against 45 measured lines in semiconductors, with none in an oxide. It found no mode for one. Its harmonic values of the rest were 2.0% off on average and 9% at worst, and its changes between defects in one host were 8% off, with the right sign in 269 of the 270 that were over 3%. HSE06 was about 2% off, and PBEsol and RPBE 3 to 4% too low. Over both H and heavier atoms, 45 isotope shifts were 4.6% off. Most of the measured lines were read in abstracts, reviews and tables, and no mode in a gap of the host's bands was among them.", "known_error": "In 95 defects in oxides, nitrides and other crystals with wide gaps, a cell of about twice this size changed local modes by 0.5% on average and 2.6% at most, but for one that relaxed otherwise. A 2×2×2 k-mesh changed those of about 120 defects by 0.2% on average and 3% at most. Harder PAW files at 950 eV changed 115 defects' modes by 0.5% on average and 7% at most. Moving every atom changed three defects' by at most 0.2%. A mode near a band's edge can count as local in one cell and not in another, and one can be missed if it's weakly localised, above all in a gap, or if it lies mostly on a displaced neighbour. Under 1,000 cm⁻¹ HSE06's values, which come from its forces, are now and then rough. ", "definitions": "A local mode here lies outside the perfect crystal's phonon bands (over 1% above their top, or in a gap and 2.5% clear of them), and has at least 30% of its kinetic energy on the light atoms and their neighbours. The defect's other atoms may have modes of their own, which are given apart, and only where they were calculated and lie over 2% above the bands. The point group is that of the atoms within about 3 Å of the defect, to 0.05 Å. Modes that it makes degenerate are given as one, at their mean, since the cell's shape and its k-points can split them, and can lower the point group too. Wavenumbers are harmonic unless they're called anharmonic, and are for each element's commonest isotope. Whether a mode shows in infrared absorption or Raman scattering isn't calculated. A light atom's force constants and own wavenumbers are with every other atom held, along its three principal axes, and aren't lines of a spectrum. Its quartiles are those of the wavenumbers among which its kinetic energy along that axis is shared once all atoms move. Inside the host's bands these are rough, since they rest mostly on the perfect crystal's force constants, and are no sharp lines. A small v is a vacancy.", "structure_in_r²SCAN": {"shape": "One Si lies on a 4-fold site of Al, with 4 N at 1.71 to 1.80 Å. One Ca lies on a 4-fold site of Al, with 5 N at 2.18 to 2.95 Å. Those two atoms are 3.17 Å apart.", "point_group": "C1", "atoms_Å": {"Si#1": "0.000 0.000 0.000", "N#2": "-1.458 -0.617 -0.647", "N#3": "0.052 1.690 -0.543", "N#4": "1.448 -0.903 -0.551", "N#5": "-0.006 -0.053 1.795", "Ca#6": "-1.564 -2.758 -0.056"}, "largest_force_left_eV/Å": 0.004}, "electrons_in_r²SCAN": {"net_spin_μB": 0, "least_gap_within_one_spin_at_the_k_point_eV": 5.18, "energies_of_other_net_spins_above_it_unrelaxed_eV": {"2 μB": 5.33}}, "top_of_the_host's_phonon_bands_in_r²SCAN": "898 cm⁻¹, from the force constants of a perfect cell of 160 sites. Those lack the long-range field of the longest longitudinal optical waves, which may lie higher, or in a gap. Without that field a gap among the optical bands can also close, and a mode in it then isn't listed.", "local_modes": [{"r²SCAN_wavenumber_cm⁻¹": 923, "degeneracy": 1, "lies": "3% above the host's phonon bands, but so near them that the longest longitudinal optical waves, which the cell lacks, may reach it", "motion": "It mainly stretches N#2–Si#1.", "shares_of_its_kinetic_energy": {"N#2": 0.62, "Si#1": 0.18}, "moves_for_a_longest_of_1": {"Si#1": "0.34 0.12 0.14", "N#2": "-0.89 -0.31 -0.34", "N#3": "-0.01 0.11 -0.04", "N#5": "-0.03 -0.01 0.06"}, "changes_of_bonds_with_those_moves": {"Si#1–N#2": 1.38, "Si#1–N#4": -0.14}, "isotopes_in_r²SCAN": [{"change": "³⁰Si in place of ²⁸Si at Si#1", "wavenumber_cm⁻¹": 918, "shift_cm⁻¹": -5.3}, {"change": "¹⁵N in place of ¹⁴N at N#2", "no_value": "It then mixes with other modes, or no longer counts as local."}], "by_method_cm⁻¹": {"r²SCAN": 923, "HSE06": 928, "PBEsol": 909, "RPBE": 913}, "methods'_range_as_%_of_their_mean": 2.0}], "light_atoms_in_r²SCAN": [{"atom": "Si#1", "neighbours_Å": {"N#2": 1.71, "N#3": 1.775, "N#4": 1.794, "N#5": 1.795}, "principal_axes": [{"axis": "-0.85 -0.40 -0.33", "force_constant_eV/Å²": 37.6, "own_wavenumber_cm⁻¹": 604, "quartiles_cm⁻¹": [340, 510, 770]}, {"axis": "0.33 -0.91 0.24", "force_constant_eV/Å²": 30.6, "own_wavenumber_cm⁻¹": 546, "quartiles_cm⁻¹": [350, 470, 700]}, {"axis": "-0.40 0.10 0.91", "force_constant_eV/Å²": 28.1, "own_wavenumber_cm⁻¹": 523, "quartiles_cm⁻¹": [290, 440, 680]}]}], "bonds_by_method_Å": {"mean from Si#1 to N#2 and N#3": {"r²SCAN": 1.743, "HSE06": 1.741, "PBEsol": 1.746, "RPBE": 1.746}}, "host_crystal": {"primitive_cell_Å": ["3.1071 0.0000 0.0000", "-1.5536 2.6908 0.0000", "0.0000 0.0000 4.9789"], "supercell_matrices": {"72 sites": [[-3, -1, -1], [3, 1, -1], [0, -3, 1]]}}, "run_times": ["r²SCAN relaxation, force constants and local modes, in VASP, in the small cell (72 atoms): 1,325 s on 16 vCPUs (AMD EPYC).", "HSE06 relaxation and displacements, in VASP, in the small cell (72 atoms): 764 s on 16 vCPUs (AMD EPYC).", "PBEsol relaxation and displacements, in VASP, in the small cell (72 atoms): 144 s on 16 vCPUs (Intel Xeon).", "RPBE relaxation and displacements, in VASP, in the small cell (72 atoms): 157 s on 16 vCPUs (Intel Xeon).", "r²SCAN single point at another spin, in VASP, in the small cell (72 atoms): 142 s on 16 vCPUs (Intel Xeon)."]}